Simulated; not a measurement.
{"formula": "GaVS2", "space_group": "P-6m2", "property": "Bader charges", "method": {"name": "r²SCAN, with Bader's analysis of the density", "program": "our DFT code", "known_error": "In our tests on over 100 crystals, our DFT code's and VASP's mean charges of an element differed by 0.01 e in the median, and by about 0.3 e at most, in perchlorates, where our DFT code's match a calculation with all the electrons."}, "notes": ["A Bader charge is not an oxidation state: in a salt it's usually smaller, and in an alloy it also counts how the atoms share the space.", "Our own script averages the atoms' charges, and gives any maximum of the density on a bond between two like atoms of a non-metal or metalloid to those atoms.", "Electrons between the atoms, as in an electride, count as an atom's unless the density has a maximum there."], "structure": {"cell": {"a": 3.141, "c": 8.096}, "sites": [["Ga", "1a", 0, 0, 0], ["V", "1d", "1/3", "2/3", 0.5], ["S", "2g", 0, 0, 0.32]], "relaxed_in": "r²SCAN", "starting_structure": "a guess, made by putting other elements into a structure that a learned potential had relaxed, and scaling its cell"}, "values": {"mean_charges_e": {"Ga": 0.37, "V": 1.42, "S": -0.89}, "mean_basin_volumes_Å3": {"Ga": 20.9, "V": 8.8, "S": 19.7}}, "ground_state": {"method": "r²SCAN", "program": "our DFT code", "energy_above_hull_meV_per_atom": 264, "magnetic_order": "none"}, "run_times": {"this_property": ["Our DFT code, r²SCAN single point with Bader charges (4 atoms, 3,969 k-points): 20 s on 4 vCPUs (AMD EPYC)."]}}